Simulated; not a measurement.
{"subject": "a clean grain boundary", "material": "WSi2 (C11b)", "boundary": "(1 0 11)[010] symmetric tilt boundary", "method": "Plane-wave PAW DFT in our DFT code, at 0 K, without vibrations or spin–orbit coupling. The cell is a periodic bicrystal of 126 atoms, with two equivalent boundaries about 15 Å apart. r²SCAN relaxed its atoms (to 0.01 eV/Å, from a shaken start in place of the program's test for saddles) and its third vector, with the other two held at r²SCAN's bulk lattice. The boundary's energy is the bicrystal's excess over the perfect crystal, on the same k-points in the plane. The work of separation is the energy to part one boundary into two faces in 2 times its repeat, so it has no plastic work and no larger reconstruction. The faces are as the cut leaves them, and may keep part of the boundary. They may also be rough, or rebuild within that repeat as they relax. r²SCAN relaxed the faces on a coarser mesh, and their energy is on one as fine as the bicrystal's. The values in PBEsol and RPBE are single points on r²SCAN's structures, scaled evenly to each method's own bulk volume. The bicrystal's mesh has 56 k-points, a Gaussian smearing of 0.15 eV is extrapolated to none, and the smooth cutoff's middle is 450 eV in r²SCAN, 450 eV in PBEsol and 450 eV in RPBE. The search for lower electronic states was on for these energies.", "search": "Potentials only proposed the structures. 7,763 trials, many with annealing, varied the grains' slide and the boundary's number of atoms, in one coincidence cell alone, at the crystal's own composition. Most ran on the learned potential NEP89, and the learned potential PET-MAD ranked the best. The first two searches, which were independent, ended on the same energy. r²SCAN relaxed 4 candidates, and this is the lowest that ended soundly, or the simplest within 0.003 J/m² plus 0.7% of it. The cut is the weaker in r²SCAN of the two weakest that the potential found in 757 trials, in the boundary's own repeat and a larger one. It tried flat and wavy cuts, and others from annealing which side each atom goes to, on a fitted count of broken bonds.", "lab_check": "Our energies of conducting compounds' boundaries have no lab check, as we found no usable measurement.", "our_tests": "These are of samples from all our crystals. Of 62 boundaries searched again, about three times as long and from other seeds, 4 fell by 3 to 5% in energy and no other by over 1%. In 30, grains 1.7 times as thick changed the energy by 1.3% on average (at most 6.5%), and the excess volume by 0.03 Å (10% of its mean). Relaxing 13 again, with no symmetry and the program's own tolerances and test for saddles, left 12 within 0.5%, while one grain of the other transformed. On six, VASP's r²SCAN was within 3% of our DFT code's in the work of separation, and in the energy within 4%, or 0.003 J/m² for a twin of 0.02.", "doubts": ["Its work of separation is an upper bound, as a larger repeat or a further search may find a weaker cut."], "geometry": {"relation": "The upper grain is the lower one turned by 180° about the boundary's normal.", "disorientation_deg": 25, "lower_grain's_directions": {"x": "[010]", "y": "[-11 0 1]"}, "r²SCAN_lattice_constants_A": [3.212, 3.212, 7.804], "in_series": ["symmetric tilt about [010], at 25° (the tilt angle, which is 0° on (001))"]}, "boundary_energy_J_m2": {"r²SCAN": 2.337, "PBEsol": 2.301, "RPBE": 2.067}, "work_of_separation_J_m2": {"r²SCAN": 3.14, "PBEsol": 3.47, "RPBE": 2.68}, "agreement": "The methods agree on the sign of the boundary's energy, and span 12% of r²SCAN's value. The methods agree on the sign of the work of separation, and span 25% of r²SCAN's value.", "r²SCAN_plain_faces": {"about": "r²SCAN relaxed the perfect crystal's slab, 14 Å thick or more and in its smallest repeat, at the flat cut on this plane that the potential found weakest. Where the grains' planes differ, it's the mean of their two slabs. They weren't rebuilt, and here lie well above the faces that the boundary's own cut leaves. The work to those faces is the work of that cleaving less the boundary's energy.", "work_of_cleaving_the_perfect_crystal_J_m2": 6.2, "work_of_separation_to_those_faces_J_m2": 3.87}, "r²SCAN_form": {"about": "A bond joins unlike atoms within 3.27 Å, so any between like atoms go uncounted. An atom is disturbed if its nearest shells, of twelve or more atoms, lie, as a root mean square, over a tenth of the shortest bond from their places in either grain. A hole's radius is the distance from its middle to the nearest nucleus. Counts are for one boundary.", "excess_volume_A3_per_A2": 0.35, "repeat_in_coincidence_cells": 1, "repeat's_area_A2": 58.1, "the_boundary's_plane_is": "no mirror or glide plane", "disturbed_atoms_per_nm2": 39.6, "net_bonds_missing_per_nm2": 17.2, "bonds_cut_in_separation_per_nm2": 19.8, "shortest_distances_A": {"bicrystal": {"Si–Si": 2.36, "Si–W": 2.36, "W–W": 3.07}, "bulk": {"Si–Si": 2.58, "Si–W": 2.61, "W–W": 3.21}}, "roomiest_hole's_radius_A": {"bicrystal": 2.12, "bulk": 1.74}}, "r²SCAN_sites": {"about": "The 12 most disturbed of the boundary's unlike sites, and then the bulk's.", "columns": ["element", "height_over_the_boundary_A", "in_each_repeat", "bonds", "shortest_bond_A", "mean_bond_A", "voronoi_volume_A3", "bader_charge_e"], "rows": [["Si", -0.82, 1, 3, 2.44, 2.71, 14.4, -0.1], ["Si", 0.65, 1, 3, 2.36, 2.53, 14.6, 0.01], ["Si", 0.62, 1, 6, 2.44, 2.49, 12.8, -0.24], ["W", -0.19, 1, 7, 2.36, 2.52, 14.8, 0.07], ["Si", -1.57, 1, 5, 2.36, 2.55, 14.3, -0.04], ["W", 0.54, 1, 9, 2.49, 2.62, 14.0, 0.24], ["Si", -1.34, 1, 3, 2.49, 2.5, 13.7, -0.11], ["Si", 0.65, 1, 3, 2.52, 2.55, 15.7, 0.05], ["Si", 1.55, 1, 4, 2.55, 2.66, 16.0, -0.02], ["Si", -0.15, 1, 6, 2.62, 2.71, 13.4, -0.14], ["W", 2.87, 1, 8, 2.36, 2.5, 13.1, -0.05], ["W", 1.43, 1, 8, 2.44, 2.52, 13.5, 0.06], ["W", "bulk", null, 10, 2.61, 2.61, 13.4, 0.1], ["Si", "bulk", null, 5, 2.61, 2.61, 13.4, -0.05]]}, "r²SCAN_other_forms": [{"repeat_in_coincidence_cells": 1, "boundary_energy_J_m2": 2.464, "excess_volume_A3_per_A2": 0.36}, {"repeat_in_coincidence_cells": 1, "boundary_energy_J_m2": 2.548, "excess_volume_A3_per_A2": 0.4}], "r²SCAN_structure": {"about": "The relaxed bicrystal, in Cartesian Å. One boundary lies at z = 14.90, and the other at about 0.", "cell": [[3.212, 0.0, 0.0], [-1.606, 18.09, 0.0], [0.0, 0.0, 29.801]], "atoms": ["W 0.80 5.28 0.54", "Si 2.41 0.48 0.62", "Si -0.80 14.75 0.65", "Si -0.80 10.16 0.65", "Si 2.41 7.13 1.35", "W 0.80 2.14 1.43", "Si 0.80 12.48 1.55", "W -0.80 17.13 1.98", "Si 2.41 4.02 2.13", "Si 0.80 9.01 2.33", "W -0.80 13.96 2.87", "Si 2.41 0.88 2.99", "Si 0.80 5.90 3.08", "W -0.80 10.90 3.16", "Si 0.80 15.82 3.56", "Si 0.80 2.79 3.86", "W 2.41 7.76 4.00", "Si 0.80 12.69 4.29", "Si -0.80 17.66 4.54", "W 2.41 4.63 4.72", "Si 0.80 9.62 4.87", "Si -0.80 14.57 5.27", "W 2.41 1.46 5.46", "Si 0.80 6.48 5.62", "Si -0.80 11.41 5.91", "W 0.80 16.42 6.16", "Si 0.80 3.34 6.33", "Si 2.41 8.33 6.57", "W 0.80 13.23 6.89", "Si 0.80 0.19 7.04", "Si 2.41 5.20 7.26", "W 0.80 10.15 7.55", "Si -0.80 15.12 7.74", "Si 2.41 2.06 7.97", "W 0.80 7.04 8.20", "Si -0.80 11.95 8.49", "Si 0.80 17.00 8.65", "W 0.80 3.89 8.86", "Si 2.41 8.87 9.18", "Si 0.80 13.83 9.37", "W 0.80 0.76 9.58", "Si 2.41 5.73 9.79", "Si 0.80 10.67 10.21", "W -0.80 15.72 10.27", "Si 2.41 2.62 10.47", "Si 0.80 7.58 10.78", "W -0.80 12.57 11.11", "Si 0.80 17.61 11.15", "Si 0.80 4.42 11.41", "Si 0.80 14.44 11.77", "W -0.80 9.39 11.83", "Si 0.80 1.40 12.13", "W 2.41 6.21 12.28", "Si -0.80 16.34 12.73", "Si 0.80 11.32 12.80", "W 2.41 3.19 13.05", "Si 0.80 7.76 13.33", "Si -0.80 13.13 13.56", "W 2.41 0.02 13.69", "Si 0.80 5.13 14.01", "Si 0.80 15.03 14.08", "W 0.80 9.67 14.71", "Si 0.80 1.80 14.75", "W 0.80 12.81 15.44", "Si -0.80 17.61 15.52", "Si 2.41 3.34 15.55", "Si 2.41 7.93 15.55", "Si -0.80 10.96 16.25", "W 0.80 15.95 16.33", "Si 0.80 5.61 16.45", "W 2.41 0.96 16.88", "Si -0.80 14.07 17.03", "Si 0.80 9.08 17.23", "W 2.41 4.13 17.77", "Si -0.80 17.21 17.90", "Si 0.80 12.19 17.98", "W 2.41 7.19 18.06", "Si 0.80 2.27 18.46", "Si 0.80 15.30 18.76", "W -0.80 10.33 18.90", "Si 0.80 5.40 19.19", "Si 2.41 0.43 19.44", "W -0.80 13.46 19.62", "Si 0.80 8.46 19.77", "Si 2.41 3.52 20.17", "W -0.80 16.63 20.36", "Si 0.80 11.61 20.52", "Si 2.41 6.68 20.81", "W 0.80 1.67 21.06", "Si 0.80 14.75 21.23", "Si -0.80 9.76 21.48", "W 0.80 4.86 21.79", "Si 0.80 17.90 21.94", "Si -0.80 12.89 22.16", "W 0.80 7.94 22.45", "Si 2.41 2.97 22.64", "Si -0.80 16.03 22.87", "W 0.80 11.05 23.10", "Si 2.41 6.14 23.39", "Si 0.80 1.09 23.56", "W 0.80 14.20 23.76", "Si -0.80 9.22 24.08", "Si 0.80 4.26 24.27", "W 0.80 17.33 24.48", "Si -0.80 12.36 24.69", "Si 0.80 7.42 25.11", "W 2.41 2.37 25.17", "Si -0.80 15.47 25.37", "Si 0.80 10.51 25.68", "W 2.41 5.52 26.01", "Si 0.80 0.48 26.05", "Si 0.80 13.67 26.31", "Si 0.80 3.65 26.67", "W 2.41 8.70 26.73", "Si 0.80 16.69 27.03", "W -0.80 11.88 27.18", "Si 2.41 1.75 27.63", "Si 0.80 6.77 27.70", "W -0.80 14.90 27.95", "Si 0.80 10.33 28.23", "Si 2.41 4.96 28.46", "W -0.80 18.07 28.59", "Si 0.80 12.96 28.91", "Si 0.80 3.06 28.98", "W 0.80 8.42 29.61", "Si 0.80 16.29 29.65"]}, "run_times": ["search for the boundary's low forms, on the learned potential NEP89 (in LAMMPS) and the learned potential PET-MAD, 4 runs: 1,298 to 1,854 s each on 16 vCPUs (AMD EPYC, Intel Xeon).", "r²SCAN relaxation of the bulk, in our DFT code (3 atoms): 136 s on 16 vCPUs (AMD EPYC).", "r²SCAN relaxation of one form of the boundary, with single points of it and of the perfect crystal, in our DFT code, 4 runs (126 atoms): 380 to 546 s each on 16 vCPUs (AMD EPYC, Intel Xeon).", "r²SCAN single points of the bicrystal and the perfect crystal, in our DFT code, 3 runs (126 atoms): 572 to 839 s each on 32 vCPUs (AMD EPYC).", "search for the weakest cut, on the learned potential PET-MAD, 2 runs (126 to 252 atoms): 167 to 217 s each on 16 vCPUs (AMD EPYC, Intel Xeon).", "r²SCAN relaxation and single point of the cleaved cell, in our DFT code (126 atoms): 2,117 s on 32 vCPUs (Intel Xeon).", "search for the weakest cut, by annealing on broken bonds and then on the learned potential PET-MAD, 2 runs (126 to 252 atoms): 328 to 432 s each on 16 vCPUs (AMD EPYC).", "r²SCAN relaxation and single point of the cleaved cell, in our DFT code, 3 runs (63 to 252 atoms): 28 to 161 s each on one H100.", "PBEsol relaxation of the bulk, in our DFT code (3 atoms): 106 s on 16 vCPUs (AMD EPYC).", "PBEsol single points of the bicrystal and the perfect crystal, in our DFT code (126 atoms): 514 s on 16 vCPUs (AMD EPYC).", "PBEsol single point of the cleaved cell, in our DFT code (252 atoms): 39 s on one H100.", "RPBE relaxation of the bulk, in our DFT code (3 atoms): 105 s on 16 vCPUs (AMD EPYC).", "RPBE single points of the bicrystal and the perfect crystal, in our DFT code (126 atoms): 680 s on 16 vCPUs (Intel Xeon).", "RPBE single point of the cleaved cell, in our DFT code (252 atoms): 42 s on one H100.", "search for the perfect crystal's weakest flat cut, on the learned potential PET-MAD (63 atoms): 24 s on 8 vCPUs (AMD EPYC)."]}